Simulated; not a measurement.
{"series": "Adsorption of NHx on Ge(111), with one H on each top Ge atom", "what_changes": "the number of H", "about": "These values are gathered from the members' own records, and the series may have further members that aren't given here. A pair of members is compared in the methods that have both. The methods disagree on it if two put it in opposite orders, each by more than any stated margin, and it's otherwise too close to tell if one is within that margin. Signs are counted likewise. A percentage is null where the mean size is within the margin. Agreement between methods doesn't show that they're right.", "quantities": [{"quantity": "adsorption energy, in eV", "methods_and_checks": ["Plane-wave PAW DFT, with one adsorbate in a periodic slab's cell. A learned potential proposed the poses, r²SCAN+rVV10 relaxed the best, and the other functionals took its lowest structure, which they relaxed again on metals and left as it was elsewhere, so another form may be lower in them. Each value is for the lowest structure found in which the adsorbate stays whole, counted from the clean slab and the free adsorbate, and is negative for binding. A member that reacted in every start, or in effect in its lowest structure, is missing. Reactions weren't searched for and no barrier was calculated, so a member with no remark on a lower product may be only metastable too. Members can also differ in their cell, as each one's coverage shows, and unlike surfaces in their slab's thickness and in how fully they're ended."], "members": [{"member": "N", "note": "0.8 per nm²; N bonded to the surface's Ge at 1.81 Å, with 1 Ge–Ge bond of the slab opened; the search also met a lower product of a reaction, at -3.39 eV in r²SCAN+rVV10; its class is unchecked against measurements", "r²SCAN+rVV10": -2.56, "rev-vdW-DF2": -2.84, "RPBE-D3": -2.57, "HSE06-D3": -2.45, "ωB97M-V": -2.34}, {"member": "NH2", "note": "0.8 per nm²; N bonded to the surface's Ge at 1.90 Å, with 1 Ge–Ge bond of the slab opened; the search also met a lower product of a reaction, at -1.85 eV in r²SCAN+rVV10; its class is unchecked against measurements", "r²SCAN+rVV10": -0.8, "rev-vdW-DF2": -1.01, "RPBE-D3": -0.72, "HSE06-D3": -0.77, "ωB97M-V": -0.83}, {"member": "NH3", "note": "0.8 per nm²; no bond to the surface; its class is unchecked against measurements", "r²SCAN+rVV10": -0.16, "rev-vdW-DF2": -0.13, "RPBE-D3": -0.12, "HSE06-D3": -0.15, "ωB97M-V": -0.19}], "agreement": {"margin": 0.05, "all methods": {"on_each_member's_sign": {"agree": 3, "disagree": 0}, "on_each_pair's_order": {"agree": 3, "disagree": 0}}, "rev-vdW-DF2 against r²SCAN+rVV10": {"on_each_member's_sign": {"agree": 3, "disagree": 0}, "on_each_pair's_order": {"agree": 3, "disagree": 0}, "mean_difference": -0.153, "mean_absolute_difference_as_percent_of_the_mean_size": 14.8, "mean_absolute_difference_in_changes_between_members_as_percent_of_their_mean_size": 12.9}, "RPBE-D3 against r²SCAN+rVV10": {"on_each_member's_sign": {"agree": 3, "disagree": 0}, "on_each_pair's_order": {"agree": 3, "disagree": 0}, "mean_difference": 0.0367, "mean_absolute_difference_as_percent_of_the_mean_size": 3.7, "mean_absolute_difference_in_changes_between_members_as_percent_of_their_mean_size": 3.7}, "HSE06-D3 against r²SCAN+rVV10": {"on_each_member's_sign": {"agree": 3, "disagree": 0}, "on_each_pair's_order": {"agree": 3, "disagree": 0}, "mean_difference": 0.05, "mean_absolute_difference_as_percent_of_the_mean_size": 4.3, "mean_absolute_difference_in_changes_between_members_as_percent_of_their_mean_size": 4.2}, "ωB97M-V against r²SCAN+rVV10": {"on_each_member's_sign": {"agree": 3, "disagree": 0}, "on_each_pair's_order": {"agree": 3, "disagree": 0}, "mean_difference": 0.0533, "mean_absolute_difference_as_percent_of_the_mean_size": 8.0, "mean_absolute_difference_in_changes_between_members_as_percent_of_their_mean_size": 10.4}}}]}